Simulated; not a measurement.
{"formula": "CaAtBr", "space_group": "C2/m", "property": "Bader charges", "method": {"name": "r²SCAN+rVV10, with Bader's analysis of the density", "program": "our DFT code", "known_error": "In our tests on over 100 crystals, our DFT code's and VASP's mean charges of an element differed by 0.01 e in the median, and by about 0.3 e at most, in perchlorates, where our DFT code's match a calculation with all the electrons."}, "notes": ["A Bader charge is not an oxidation state: in a salt it's usually smaller, and in an alloy it also counts how the atoms share the space.", "Our own script averages the atoms' charges, and gives any maximum of the density on a bond between two like atoms of a non-metal or metalloid to those atoms.", "The values leave out spin–orbit coupling.", "The remaining notes are on the crystal's structure and ground state.", "Nearly all the compounds of At from which the hull is built are copies of like elements' compounds, so a missing competing phase is likelier than usual.", "Spin–orbit coupling, left out unless a result names it, is strong in At. In our r²SCAN tests it raised four astatides' formation energies by 0.2 eV per At atom, lowered KAtF₄'s by as much, and narrowed the astatides' gaps by up to 0.9 eV.", "The gap in r²SCAN+rVV10 is typically 20 to 30% too narrow, by our tests.", "With spin–orbit coupling a gap in r²SCAN+rVV10 is usually too narrow, so it needn't be nearer the real one than the gap without."], "values": {"mean_charges_e": {"Ca": 1.53, "At": -0.72, "Br": -0.8}, "mean_basin_volumes_Å3": {"Ca": 14.4, "At": 57.4, "Br": 41.6}}, "structure": {"cell": {"a": 15.045, "b": 4.413, "c": 7.531, "beta": 114.28}, "sites": [["Ca", "4i", 0.2497, 0, 0.2583], ["At", "4i", 0.1089, 0, 0.8018], ["Br", "4i", 0.3589, 0, 0.677]], "relaxed_in": "r²SCAN+rVV10", "starting_structure": "a guess, made by putting other elements into another crystal's structure, with its cell estimated from like compounds, by learned potentials and a fit to DFT's volumes"}, "ground_state": {"method": "r²SCAN+rVV10", "program": "our DFT code", "energy_above_hull_meV_per_atom": 7, "magnetic_order": "none"}, "run_times": {"this_property": ["Our DFT code, r²SCAN+rVV10 single point with Bader charges (6 atoms, 200 k-points): 39 s on 4 vCPUs (Intel Xeon)."]}}